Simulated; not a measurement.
{"material": "R-3m AgScO₂(0001) on R-3 MgPSe₃(0001)", "family": "junctions of semiconductors and insulators", "design": {"substrate": "MgPSe3", "film": "AgScO2", "fit": 1}, "method": "One abrupt interface between two stoichiometric slabs in vacuum, at 0 K, with the film strained to the substrate. Indices are on the axes of each space group's standard setting. Each crystal was relaxed beforehand in r²SCAN+rVV10 in VASP. The learned potential PET-MAD ranked its faces and endings, and with D3 chose the arrangement, and but for magnetic metals and some other magnets set the film's thinning and inner displacements and each slab's far face, which DFT holds as they are. r²SCAN+rVV10 in our DFT code (PAW, 480 eV, dipole correction) relaxed up to 6 Å on each side of the interface, and the same atoms of each slab alone, for up to three pairs of endings. The values are those of the pair with the highest work of separation less the cost of its two cuts, which is the potential's less what the bare slabs gain in DFT. Band edges are those of the unstrained bulk crystals in HSE06, plus any spin–orbit shift from r²SCAN in VASP, lined up by the atoms' potentials in each slab's middle, and followed to the interface along any field there.", "check_against_measurements": {"summary": "The valence offsets were compared with published measurements on 103 pairs, whatever face was measured, and the conduction offsets on 40, many of them derived from measured gaps. They were 0.91 and 0.93 eV off (root mean square). Half of the valence offsets were within 0.38 eV, but 19 missed by over 1 eV, and the worst by 3.9 eV. Sorted afterwards, those with a face that is said to be made neutral by a partly filled plane, or with a warning of a field, did no better than predicting no change, and those with a gap of over 6 eV were about 1.2 eV off. The work and the dipole are unchecked. About a fifth of the library was added after this comparison: most of its magnets, ordered alloys and semimetals, every crystal of over 24 atoms, and those with Pr, Nd or a noble gas.", "properties": {"valence offset": {"bar": "missed, with a mean error in a change of 0.92 eV, against a bar of 0.35 and 1.76 for predicting no change", "least_change_taken_as_resolved": "0.95 eV"}, "conduction offset": {"bar": "missed, with a mean error in a change of 0.70 eV, against a bar of 0.35 and 1.42 for predicting no change", "least_change_taken_as_resolved": "0.95 eV"}}}, "known_limit": "Our DFT code often warns that a k-mesh, which is shifted off Γ, lacks the crystal's symmetry. For 107 bulk crystals with that warning, the HSE06 gaps were within 0.1 eV of VASP's. Its effect on the slabs is untested.", "warnings": ["Nothing tests how far the two crystals would react in time, or whether this interface could be grown. Other faces, endings or oxygen contents can give very different values."], "caution": "Some of these results are doubtful; see the notes after them.", "substrate": {"formula": "MgPSe3", "space_group": "R-3", "lattice_lengths_A": [6.392, 6.392, 20.19], "face": "(0001)", "cells_in_the_ending": 1, "outer_planes_before_relaxing": "Se₃, P at 0.6 Å, Mg₂ at 1.7 Å, P at 2.8 Å", "on_the_relaxed_bare_face": "each element's outermost atom lies at a depth of 0.0 Å for Se, 0.6 Å for P and 1.7 Å for Mg", "hse06_gap_eV": 3.0, "r2scan_rvv10_gap_without_spin_orbit_coupling_eV": 2.45, "spin_orbit_coupling_included": true, "bare_ionisation_energy_eV": 6.61, "bare_electron_affinity_eV": 3.61}, "film": {"formula": "AgScO2", "space_group": "R-3m", "lattice_lengths_A": [3.199, 3.199, 18.572], "face": "(0001)", "cells_in_the_ending": 2, "outer_planes_before_relaxing": "Ag, O₂ at 2.1 Å", "on_the_relaxed_bare_face": "each element's outermost atom lies at a depth of 0.0 Å for Ag, 1.4 Å for O and 2.4 Å for Sc", "note": "The lattice lengths are the unstrained crystal's, and the bare levels the strained film's.", "hse06_gap_eV": 3.52, "r2scan_rvv10_gap_without_spin_orbit_coupling_eV": 2.52, "spin_orbit_coupling_included": true, "bare_ionisation_energy_eV": 4.56, "bare_electron_affinity_eV": 1.04}, "fit": "4 cells of AgScO₂(0001) on 1 of MgPSe₃(0001), with [2-1-10] along [1-210], in 35.4 Å² and 78 atoms; the film is strained by −0.1% and −0.1% in the plane and +0.2% along its normal", "values": {"valence_offset_eV": 2.02, "conduction_offset_eV": 2.54, "work_of_separation_J_per_m2": 0.82, "shortest_distance_across_A": 2.47, "interface_dipole_eV": -0.04, "alignment": "staggered (type II), with the lower conduction edge in MgPSe₃ and the higher valence edge in AgScO₂"}, "standard_errors": {}, "definitions": {"valence_offset_eV": "The film's valence edge less the substrate's.", "conduction_offset_eV": "The film's conduction edge less the substrate's.", "work_of_separation_J_per_m2": "The energy to part the interface into two relaxed slabs, with the film still strained.", "shortest_distance_across_A": "The shortest distance between an atom of the substrate and one of the film.", "interface_dipole_eV": "How far joining raises the film's levels against the substrate's, from where a common vacuum level puts them."}, "search": ["the learned potential PET-MAD, with D3's dispersion, relaxed 32 placings, and has a work of separation of 1.01 J/m² for this one", "MgPSe₃ ends, before relaxing and in one cell of its face, in Se₃, P at 0.6 Å, Mg₂ at 1.7 Å, P at 2.8 Å", "AgScO₂(0001) is made neutral by a partly filled outer plane, and ends, before relaxing and in 2 cells of its face, in Ag, O₂ at 2.1 Å"], "other_endings": [], "bonding": "shortest distance across 2.47 Å (Ag–Se, the film's atom first); contacts within 1.17 times their covalent radii and 0.7 Å of both atoms' shortest: Ag–Se 8.5 per nm² at 2.47–3.09 Å", "structure": {"cell_A": [[6.392, 0.0, 0.0], [-3.196, 5.535, 0.0], [0.0, 0.0, 50.4]], "symbols": "Se Se Se P Mg Mg P Se Se Se Se Se Se P Mg Mg P Se Se Se Se Se Se P Mg Mg P Se Se Se Ag O O Sc Sc O O Ag Ag O O Sc Sc O O Ag Ag O O Sc Sc O O Ag Ag O O Sc Sc O O Ag Ag O O Sc Sc O O Ag Ag O O Sc Sc O O Ag", "substrate_atoms": 30, "positions_from_the_learned_potential_A": [[4.24, 3.67, 6.94], [4.25, 0.02, 6.94], [1.08, 1.84, 6.94], [3.19, 1.84, 7.55], [-0.0, 3.69, 8.65], [6.39, 0.0, 8.67], [3.2, 1.85, 9.76], [2.15, 0.02, 10.36], [2.13, 3.67, 10.36], [5.3, 1.86, 10.37], [1.04, 1.84, 13.65], [-2.12, 3.72, 13.65], [1.09, 5.51, 13.65], [0.0, 0.0, 14.26], [3.2, 1.85, 15.34], [0.0, 3.69, 15.39], [3.2, 5.54, 16.47], [2.16, 3.7, 17.08], [5.32, 1.82, 17.08], [2.11, 0.02, 17.08], [1.08, 5.52, 20.4], [1.11, 1.86, 20.39], [-2.06, 3.66, 20.38], [0.05, 3.68, 21.0], [-3.14, 5.48, 22.04], [3.2, 1.87, 22.06], [0.08, 3.67, 23.2], [-1.01, 1.81, 23.72], [-1.02, 5.49, 23.84], [2.18, 3.68, 23.86], [6.01, 0.24, 43.46], [4.52, 1.1, 41.98], [1.3, 1.11, 42.06], [2.93, 2.02, 41.05], [1.29, 4.8, 40.92], [6.13, 0.16, 39.96], [2.88, 0.2, 39.97], [2.9, 0.18, 37.9], [6.1, 0.18, 37.9], [2.9, 0.18, 35.83], [6.1, 0.18, 35.83], [1.31, 1.1, 34.8], [4.5, 1.1, 34.8], [1.31, 4.79, 33.77], [2.9, 2.02, 33.77], [2.9, 2.02, 31.7], [1.31, 4.79, 31.7], [2.88, 2.01, 29.65], [1.28, 4.77, 29.65], [6.09, 0.18, 28.7], [2.92, 0.19, 28.52], [4.53, 1.11, 27.66], [2.95, 3.89, 27.63], [-0.36, 1.91, 26.12], [1.22, 3.0, 43.46], [-0.28, 3.86, 41.98], [2.89, 3.88, 42.06], [-1.87, 4.78, 41.05], [-0.31, 2.04, 40.92], [1.34, 2.93, 39.96], [4.48, 2.96, 39.97], [4.5, 2.94, 37.9], [1.31, 2.94, 37.9], [4.5, 2.94, 35.83], [1.31, 2.94, 35.83], [2.9, 3.87, 34.8], [-0.29, 3.87, 34.8], [-0.29, 2.02, 33.77], [-1.89, 4.79, 33.77], [-1.89, 4.79, 31.7], [-0.29, 2.02, 31.7], [-1.85, 4.81, 29.67], [-0.25, 2.05, 29.67], [1.33, 2.96, 28.55], [4.5, 2.94, 28.69], [-0.32, 3.85, 27.56], [1.27, 1.09, 27.57], [-2.15, 4.66, 25.99]], "relaxed_positions_A": [[4.24, 3.67, 6.94], [4.25, 0.02, 6.94], [1.08, 1.84, 6.94], [3.19, 1.84, 7.55], [-0.0, 3.69, 8.65], [6.39, 0.0, 8.67], [3.2, 1.85, 9.76], [2.15, 0.02, 10.36], [2.13, 3.67, 10.36], [5.3, 1.86, 10.37], [1.04, 1.84, 13.65], [-2.12, 3.72, 13.65], [1.09, 5.51, 13.65], [0.0, 0.0, 14.26], [3.2, 1.85, 15.34], [0.0, 3.69, 15.39], [3.2, 5.54, 16.47], [2.16, 3.7, 17.08], [5.32, 1.82, 17.08], [2.11, 0.02, 17.08], [1.09, 5.55, 20.4], [1.13, 1.88, 20.38], [-2.05, 3.67, 20.38], [0.06, 3.7, 21.0], [-3.12, 5.48, 22.07], [3.2, 1.89, 22.12], [0.09, 3.67, 23.21], [-1.0, 1.8, 23.71], [-1.02, 5.48, 23.85], [2.19, 3.7, 23.9], [6.0, 0.23, 43.47], [4.51, 1.09, 41.99], [1.29, 1.1, 42.07], [2.92, 2.01, 41.06], [1.29, 4.8, 40.93], [6.13, 0.16, 39.97], [2.88, 0.19, 39.98], [2.9, 0.17, 37.91], [6.09, 0.17, 37.91], [2.9, 0.17, 35.85], [6.09, 0.17, 35.85], [1.3, 1.09, 34.81], [4.5, 1.09, 34.81], [1.3, 4.78, 33.78], [2.9, 2.01, 33.78], [2.9, 2.01, 31.71], [1.3, 4.78, 31.71], [2.86, 2.0, 29.63], [1.27, 4.75, 29.63], [6.08, 0.17, 28.72], [2.91, 0.17, 28.52], [4.53, 1.1, 27.65], [2.94, 3.89, 27.6], [-0.45, 1.95, 26.11], [1.21, 2.99, 43.47], [-0.28, 3.85, 41.99], [2.89, 3.87, 42.07], [-1.87, 4.78, 41.06], [-0.31, 2.03, 40.93], [1.33, 2.92, 39.97], [4.48, 2.95, 39.98], [4.5, 2.94, 37.91], [1.3, 2.94, 37.91], [4.5, 2.94, 35.85], [1.3, 2.94, 35.85], [2.9, 3.86, 34.81], [-0.3, 3.86, 34.81], [-0.3, 2.01, 33.78], [-1.9, 4.78, 33.78], [-1.9, 4.78, 31.71], [-0.3, 2.01, 31.71], [-1.86, 4.8, 29.66], [-0.26, 2.04, 29.66], [1.32, 2.95, 28.53], [4.48, 2.93, 28.71], [-0.34, 3.83, 27.52], [1.25, 1.07, 27.53], [-2.17, 4.7, 26.01]], "largest_force_eV_per_A": 0.025}, "notes_on_the_results": {"warnings": ["Alone, the slab of AgScO₂ has states deep in its gap, as a face that isn't fully reconstructed does. Its bare levels, the dipole and the work may therefore be far from a real surface's, and so may the line-up where the crystals hardly bond.", "The joined cell has rearranged, moving an atom of Ag in AgScO₂ by 2.1 Å, and another search could end elsewhere.", "Alone, the slab of AgScO₂ has rearranged, moving an atom of Ag by 2.0 Å, much as in the joined cell. Its bare levels are that slab's, and the work is measured against it."]}, "run_times": ["structure search with the learned potential PET-MAD and D3 (78 atoms): 128 s on 16 vCPUs (AMD EPYC).", "r²SCAN+rVV10 potentials and edges of a bulk crystal in our DFT code, 2 runs (4 to 10 atoms): 5 to 7 s each on 16 vCPUs (AMD EPYC).", "HSE06 band edges of a bulk crystal in our DFT code, 2 runs (4 to 10 atoms): 9 to 19 s each on 16 vCPUs (AMD EPYC, Intel Xeon).", "r²SCAN+rVV10 relaxation of a slab in our DFT code, 3 runs (30 to 78 atoms): 42 to 290 s each on 16 vCPUs (AMD EPYC, Intel Xeon).", "r²SCAN+rVV10 single point of a slab in our DFT code, 3 runs (30 to 78 atoms): 26 to 146 s each on 16 vCPUs (AMD EPYC, Intel Xeon)."]}